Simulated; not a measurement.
{"material": "F-43m BP(110) on P6₃mc BeO(11-20)", "family": "junctions of semiconductors and insulators", "design": {"substrate": "BeO", "film": "BP", "fit": 1}, "method": "One abrupt interface between two stoichiometric slabs in vacuum, at 0 K, with the film strained to the substrate. Indices are on the axes of each space group's standard setting. Each crystal was relaxed beforehand in r²SCAN+rVV10 in VASP. The learned potential PET-MAD ranked its faces and endings, and with D3 chose the arrangement, and but for magnetic metals and some other magnets set the film's thinning and inner displacements and each slab's far face, which DFT holds as they are. r²SCAN+rVV10 in our DFT code (PAW, 480 eV, dipole correction) relaxed up to 6 Å on each side of the interface, and the same atoms of each slab alone, for up to three pairs of endings. The values are those of the pair with the highest work of separation less the cost of its two cuts, which is the potential's less what the bare slabs gain in DFT. Band edges are those of the unstrained bulk crystals in HSE06, plus any spin–orbit shift from r²SCAN in VASP, lined up by the atoms' potentials in each slab's middle, and followed to the interface along any field there.", "check_against_measurements": {"summary": "The valence offsets were compared with published measurements on 103 pairs, whatever face was measured, and the conduction offsets on 40, many of them derived from measured gaps. They were 0.91 and 0.93 eV off (root mean square). Half of the valence offsets were within 0.38 eV, but 19 missed by over 1 eV, and the worst by 3.9 eV. Sorted afterwards, those with a face that is said to be made neutral by a partly filled plane, or with a warning of a field, did no better than predicting no change, and those with a gap of over 6 eV were about 1.2 eV off. The work and the dipole are unchecked. About a fifth of the library was added after this comparison: most of its magnets, ordered alloys and semimetals, every crystal of over 24 atoms, and those with Pr, Nd or a noble gas.", "properties": {"valence offset": {"bar": "missed, with a mean error in a change of 0.92 eV, against a bar of 0.35 and 1.76 for predicting no change", "least_change_taken_as_resolved": "0.95 eV"}, "conduction offset": {"bar": "missed, with a mean error in a change of 0.70 eV, against a bar of 0.35 and 1.42 for predicting no change", "least_change_taken_as_resolved": "0.95 eV"}}}, "known_limit": "Our DFT code often warns that a k-mesh, which is shifted off Γ, lacks the crystal's symmetry. For 107 bulk crystals with that warning, the HSE06 gaps were within 0.1 eV of VASP's. Its effect on the slabs is untested.", "warnings": ["Nothing tests how far the two crystals would react in time, or whether this interface could be grown. Other faces, endings or oxygen contents can give very different values."], "substrate": {"formula": "BeO", "space_group": "P6_3mc", "lattice_lengths_A": [2.689, 2.689, 4.366], "face": "(11-20)", "cells_in_the_ending": 1, "outer_planes_before_relaxing": "Be₂O₂, Be₂O₂ at 1.3 Å, Be₂O₂ at 2.7 Å", "on_the_relaxed_bare_face": "each element's outermost atom lies at a depth of 0.0 Å for O and 0.2 Å for Be", "hse06_gap_eV": 9.59, "r2scan_rvv10_gap_without_spin_orbit_coupling_eV": 8.51, "spin_orbit_coupling_included": false, "bare_ionisation_energy_eV": 8.56, "bare_electron_affinity_eV": -1.03}, "film": {"formula": "BP", "space_group": "F-43m", "lattice_lengths_A": [4.527, 4.527, 4.527], "face": "(110)", "cells_in_the_ending": 1, "outer_planes_before_relaxing": "BP, BP at 1.6 Å", "on_the_relaxed_bare_face": "each element's outermost atom lies at a depth of 0.0 Å for P and 0.5 Å for B", "note": "The lattice lengths are the unstrained crystal's, and the bare levels the strained film's.", "hse06_gap_eV": 1.95, "r2scan_rvv10_gap_without_spin_orbit_coupling_eV": 1.38, "spin_orbit_coupling_included": false, "bare_ionisation_energy_eV": 5.82, "bare_electron_affinity_eV": 3.87}, "fit": "3 cells of BP(110) on 2 of BeO(11-20), with [001] along [0001], in 40.7 Å² and 180 atoms; the film is strained by −3.0% and −3.5% in the plane and +1.3% along its normal", "values": {"valence_offset_eV": 2.73, "conduction_offset_eV": -4.91, "work_of_separation_J_per_m2": 0.29, "shortest_distance_across_A": 2.99, "interface_dipole_eV": -0.01, "alignment": "straddling (type I), with the lower conduction edge in BP and the higher valence edge in BP"}, "standard_errors": {}, "definitions": {"valence_offset_eV": "The film's valence edge less the substrate's.", "conduction_offset_eV": "The film's conduction edge less the substrate's.", "work_of_separation_J_per_m2": "The energy to part the interface into two relaxed slabs, with the film still strained.", "shortest_distance_across_A": "The shortest distance between an atom of the substrate and one of the film.", "interface_dipole_eV": "How far joining raises the film's levels against the substrate's, from where a common vacuum level puts them."}, "search": ["the learned potential PET-MAD, with D3's dispersion, relaxed 32 placings, and has a work of separation of 0.28 J/m² for this one", "BeO ends, before relaxing and in one cell of its face, in Be₂O₂, Be₂O₂ at 1.3 Å, Be₂O₂ at 2.7 Å", "BP ends, before relaxing and in one cell of its face, in BP, BP at 1.6 Å"], "other_endings": [], "bonding": "shortest distance across 2.99 Å (P–O, the film's atom first); contacts within 1.17 times their covalent radii and 0.7 Å of both atoms' shortest: none", "structure": {"cell_A": [[4.366, 0.0, 0.0], [0.0, 9.314, 0.0], [0.0, 0.0, 53.76]], "symbols": "Be Be O O Be Be O O Be Be O O Be Be O O Be Be O O Be Be O O Be Be O O Be Be O O Be Be O O Be Be O O Be Be O O Be Be O O Be Be O O Be Be O O Be Be O O Be Be O O Be Be O O Be Be O O Be Be O O Be Be O O Be Be O O Be Be O O Be Be O O Be Be O O B P B P B P B P B P B P B P B P B P B P B P B P B P B P B P B P B P B P B P B P B P B P B P B P B P B P B P B P B P B P B P B P B P B P B P B P B P B P B P B P B P B P", "substrate_atoms": 96, "positions_from_the_learned_potential_A": [[4.26, 0.61, 7.53], [2.07, 4.05, 7.53], [2.76, 0.76, 7.34], [0.57, 3.9, 7.34], [0.0, 3.09, 8.61], [2.19, 1.57, 8.61], [2.72, 3.11, 8.64], [0.54, 1.55, 8.64], [4.36, 0.77, 10.01], [2.18, 3.89, 10.01], [2.72, 0.78, 10.0], [0.53, 3.88, 10.0], [4.37, 3.1, 11.34], [2.18, 1.55, 11.34], [2.72, 3.1, 11.34], [0.53, 1.55, 11.34], [4.37, 0.78, 12.68], [2.18, 3.88, 12.68], [2.72, 0.78, 12.68], [0.53, 3.88, 12.68], [4.37, 3.1, 14.02], [2.18, 1.55, 14.02], [2.72, 3.1, 14.02], [0.53, 1.55, 14.02], [4.37, 0.78, 15.37], [2.18, 3.88, 15.37], [2.72, 0.78, 15.37], [0.53, 3.88, 15.37], [4.37, 3.1, 16.71], [2.18, 1.55, 16.71], [2.72, 3.1, 16.71], [0.53, 1.55, 16.71], [4.36, 0.78, 18.05], [2.18, 3.88, 18.05], [2.72, 0.78, 18.05], [0.54, 3.88, 18.05], [4.36, 3.1, 19.37], [2.18, 1.56, 19.38], [2.72, 3.11, 19.39], [0.53, 1.55, 19.4], [4.37, 0.76, 20.78], [2.19, 3.89, 20.77], [2.72, 0.78, 20.76], [0.54, 3.88, 20.74], [4.25, 2.93, 21.83], [2.07, 1.72, 21.89], [2.75, 3.09, 22.04], [0.56, 1.57, 22.05], [4.26, 5.27, 7.53], [2.07, 8.71, 7.53], [2.76, 5.41, 7.34], [0.57, 8.56, 7.34], [0.0, 7.75, 8.61], [2.19, 6.23, 8.61], [2.72, 7.77, 8.64], [0.54, 6.21, 8.64], [4.36, 5.43, 10.01], [2.18, 8.54, 10.01], [2.72, 5.44, 10.0], [0.53, 8.53, 10.0], [4.37, 7.76, 11.34], [2.18, 6.21, 11.34], [2.72, 7.76, 11.34], [0.53, 6.21, 11.34], [4.37, 5.43, 12.68], [2.18, 8.54, 12.68], [2.72, 5.43, 12.68], [0.53, 8.54, 12.68], [4.37, 7.76, 14.02], [2.18, 6.21, 14.02], [2.72, 7.76, 14.02], [0.53, 6.21, 14.02], [4.37, 5.43, 15.37], [2.18, 8.54, 15.37], [2.72, 5.43, 15.37], [0.53, 8.54, 15.37], [4.37, 7.76, 16.71], [2.18, 6.21, 16.71], [2.72, 7.76, 16.71], [0.53, 6.21, 16.71], [4.37, 5.43, 18.05], [2.18, 8.54, 18.05], [2.72, 5.43, 18.05], [0.54, 8.54, 18.05], [4.36, 7.76, 19.37], [2.18, 6.21, 19.37], [2.72, 7.77, 19.39], [0.54, 6.2, 19.39], [0.0, 5.41, 20.78], [2.19, 8.55, 20.77], [2.72, 5.43, 20.74], [0.54, 8.53, 20.75], [4.27, 7.58, 21.84], [2.08, 6.37, 21.85], [2.76, 7.73, 22.03], [0.57, 6.23, 22.05], [1.35, 1.56, 45.91], [0.41, 0.01, 46.42], [3.8, 0.01, 44.63], [2.7, 1.56, 44.59], [1.62, 1.56, 42.96], [0.5, 0.01, 42.99], [3.8, 0.01, 41.36], [2.69, 1.56, 41.36], [1.62, 1.56, 39.74], [0.51, 0.01, 39.74], [3.8, 0.01, 38.12], [2.69, 1.56, 38.12], [1.62, 1.56, 36.49], [0.51, 0.01, 36.49], [3.8, 0.01, 34.87], [2.69, 1.56, 34.87], [1.62, 1.56, 33.25], [0.51, 0.01, 33.25], [3.8, 0.01, 31.63], [2.69, 1.56, 31.63], [1.62, 1.56, 30.01], [0.51, 0.01, 30.02], [3.8, 0.01, 28.41], [2.68, 1.56, 28.38], [1.61, 1.56, 26.73], [0.51, 0.01, 26.78], [3.53, 0.0, 25.46], [2.61, 1.56, 24.95], [1.35, 4.67, 45.91], [0.41, 3.12, 46.42], [3.8, 3.11, 44.63], [2.7, 4.67, 44.59], [1.62, 4.67, 42.96], [0.5, 3.11, 42.99], [3.8, 3.11, 41.36], [2.69, 4.67, 41.36], [1.62, 4.67, 39.74], [0.51, 3.11, 39.74], [3.8, 3.11, 38.12], [2.69, 4.67, 38.12], [1.62, 4.67, 36.49], [0.51, 3.11, 36.49], [3.8, 3.11, 34.87], [2.69, 4.67, 34.87], [1.62, 4.67, 33.25], [0.51, 3.11, 33.25], [3.8, 3.11, 31.63], [2.69, 4.67, 31.63], [1.62, 4.67, 30.01], [0.51, 3.12, 30.02], [3.81, 3.12, 28.41], [2.69, 4.67, 28.38], [1.62, 4.67, 26.73], [0.51, 3.12, 26.77], [3.53, 3.12, 25.44], [2.59, 4.67, 24.94], [1.35, 7.77, 45.91], [0.41, 6.22, 46.42], [3.8, 6.22, 44.63], [2.7, 7.77, 44.59], [1.62, 7.77, 42.96], [0.5, 6.22, 42.99], [3.8, 6.22, 41.36], [2.69, 7.77, 41.36], [1.62, 7.77, 39.74], [0.51, 6.22, 39.74], [3.8, 6.22, 38.12], [2.69, 7.77, 38.12], [1.62, 7.77, 36.49], [0.51, 6.22, 36.49], [3.8, 6.22, 34.87], [2.69, 7.77, 34.87], [1.62, 7.77, 33.25], [0.51, 6.22, 33.25], [3.8, 6.22, 31.63], [2.69, 7.77, 31.63], [1.62, 7.77, 30.01], [0.51, 6.22, 30.02], [3.8, 6.22, 28.41], [2.69, 7.77, 28.39], [1.62, 7.77, 26.76], [0.51, 6.22, 26.77], [3.52, 6.23, 25.45], [2.57, 7.78, 24.98]], "relaxed_positions_A": [[4.26, 0.61, 7.53], [2.07, 4.05, 7.53], [2.76, 0.76, 7.34], [0.57, 3.9, 7.34], [0.0, 3.09, 8.61], [2.19, 1.57, 8.61], [2.72, 3.11, 8.64], [0.54, 1.55, 8.64], [4.36, 0.77, 10.01], [2.18, 3.89, 10.01], [2.72, 0.78, 10.0], [0.53, 3.88, 10.0], [4.37, 3.1, 11.34], [2.18, 1.55, 11.34], [2.72, 3.1, 11.34], [0.53, 1.55, 11.34], [4.37, 0.78, 12.68], [2.18, 3.88, 12.68], [2.72, 0.78, 12.68], [0.53, 3.88, 12.68], [4.37, 3.1, 14.02], [2.18, 1.55, 14.02], [2.72, 3.1, 14.02], [0.53, 1.55, 14.02], [4.37, 0.78, 15.37], [2.18, 3.88, 15.37], [2.72, 0.78, 15.37], [0.53, 3.88, 15.37], [4.37, 3.1, 16.71], [2.18, 1.55, 16.71], [2.72, 3.1, 16.71], [0.53, 1.55, 16.71], [4.37, 0.78, 18.06], [2.18, 3.88, 18.06], [2.72, 0.78, 18.06], [0.53, 3.88, 18.05], [4.36, 3.1, 19.38], [2.18, 1.55, 19.4], [2.72, 3.11, 19.4], [0.53, 1.55, 19.4], [4.37, 0.76, 20.8], [2.19, 3.89, 20.79], [2.71, 0.78, 20.78], [0.54, 3.88, 20.76], [4.26, 2.94, 21.87], [2.07, 1.7, 21.94], [2.76, 3.08, 22.04], [0.56, 1.58, 22.06], [4.26, 5.27, 7.53], [2.07, 8.71, 7.53], [2.76, 5.41, 7.34], [0.57, 8.56, 7.34], [0.0, 7.75, 8.61], [2.19, 6.23, 8.61], [2.72, 7.77, 8.64], [0.54, 6.21, 8.64], [4.36, 5.43, 10.01], [2.18, 8.54, 10.01], [2.72, 5.44, 10.0], [0.53, 8.53, 10.0], [4.37, 7.76, 11.34], [2.18, 6.21, 11.34], [2.72, 7.76, 11.34], [0.53, 6.21, 11.34], [4.37, 5.43, 12.68], [2.18, 8.54, 12.68], [2.72, 5.43, 12.68], [0.53, 8.54, 12.68], [4.37, 7.76, 14.02], [2.18, 6.21, 14.02], [2.72, 7.76, 14.02], [0.53, 6.21, 14.02], [4.37, 5.43, 15.37], [2.18, 8.54, 15.37], [2.72, 5.43, 15.37], [0.53, 8.54, 15.37], [4.37, 7.76, 16.71], [2.18, 6.21, 16.71], [2.72, 7.76, 16.71], [0.53, 6.21, 16.71], [4.37, 5.43, 18.06], [2.18, 8.54, 18.06], [2.72, 5.43, 18.06], [0.53, 8.54, 18.05], [4.37, 7.76, 19.38], [2.18, 6.21, 19.39], [2.72, 7.77, 19.39], [0.53, 6.2, 19.4], [0.0, 5.42, 20.8], [2.19, 8.55, 20.79], [2.72, 5.43, 20.76], [0.54, 8.54, 20.76], [4.27, 7.59, 21.87], [2.08, 6.36, 21.89], [2.76, 7.73, 22.03], [0.57, 6.23, 22.06], [1.36, 1.56, 45.94], [0.42, 0.01, 46.45], [3.81, 0.01, 44.66], [2.71, 1.56, 44.62], [1.63, 1.56, 42.99], [0.51, 0.01, 43.02], [3.81, 0.01, 41.39], [2.7, 1.56, 41.39], [1.63, 1.56, 39.77], [0.52, 0.01, 39.77], [3.81, 0.01, 38.15], [2.7, 1.56, 38.15], [1.63, 1.56, 36.53], [0.52, 0.01, 36.53], [3.81, 0.01, 34.9], [2.7, 1.56, 34.9], [1.63, 1.56, 33.28], [0.52, 0.01, 33.28], [3.81, 0.01, 31.66], [2.7, 1.56, 31.66], [1.63, 1.56, 30.04], [0.52, 0.01, 30.05], [3.8, 0.01, 28.44], [2.69, 1.56, 28.4], [1.62, 1.56, 26.76], [0.51, 0.0, 26.8], [3.53, -0.0, 25.49], [2.6, 1.55, 24.95], [1.36, 4.67, 45.94], [0.42, 3.12, 46.45], [3.81, 3.11, 44.66], [2.71, 4.67, 44.62], [1.63, 4.66, 42.99], [0.51, 3.11, 43.02], [3.81, 3.11, 41.39], [2.7, 4.67, 41.39], [1.63, 4.67, 39.77], [0.52, 3.11, 39.77], [3.81, 3.11, 38.15], [2.7, 4.67, 38.15], [1.63, 4.67, 36.53], [0.52, 3.11, 36.53], [3.81, 3.11, 34.9], [2.7, 4.67, 34.9], [1.63, 4.67, 33.28], [0.52, 3.11, 33.28], [3.81, 3.11, 31.66], [2.7, 4.67, 31.66], [1.63, 4.66, 30.04], [0.52, 3.11, 30.04], [3.81, 3.11, 28.43], [2.69, 4.66, 28.4], [1.62, 4.67, 26.77], [0.51, 3.11, 26.79], [3.53, 3.12, 25.46], [2.58, 4.67, 24.95], [1.36, 7.77, 45.94], [0.42, 6.22, 46.45], [3.81, 6.22, 44.66], [2.71, 7.77, 44.62], [1.63, 7.77, 42.99], [0.51, 6.22, 43.02], [3.81, 6.22, 41.39], [2.7, 7.77, 41.39], [1.63, 7.77, 39.77], [0.52, 6.22, 39.77], [3.81, 6.22, 38.15], [2.7, 7.77, 38.15], [1.63, 7.77, 36.53], [0.52, 6.22, 36.53], [3.81, 6.22, 34.9], [2.7, 7.77, 34.9], [1.63, 7.77, 33.28], [0.52, 6.22, 33.28], [3.81, 6.22, 31.66], [2.7, 7.77, 31.66], [1.63, 7.77, 30.05], [0.52, 6.22, 30.05], [3.81, 6.21, 28.44], [2.69, 7.77, 28.42], [1.62, 7.77, 26.81], [0.51, 6.22, 26.8], [3.52, 6.22, 25.48], [2.54, 7.77, 25.01]], "largest_force_eV_per_A": 0.04}, "run_times": ["structure search with the learned potential PET-MAD and D3 (180 atoms): 383 s on 16 vCPUs (AMD EPYC).", "r²SCAN+rVV10 potentials and edges of a bulk crystal in our DFT code, 2 runs (2 to 4 atoms): 3 to 6 s each on 16 vCPUs (AMD EPYC, Intel Xeon).", "HSE06 band edges of a bulk crystal in our DFT code, 2 runs (2 to 4 atoms): 4 to 7 s each on 16 vCPUs (AMD EPYC, Intel Xeon).", "r²SCAN+rVV10 relaxation of a slab in our DFT code, 3 runs (84 to 180 atoms): 30 to 225 s each on 16 vCPUs (AMD EPYC).", "r²SCAN+rVV10 single point of a slab in our DFT code, 3 runs (84 to 180 atoms): 53 to 75 s each on 16 vCPUs (AMD EPYC, Intel Xeon)."]}